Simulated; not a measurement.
{"series": "Selective deposition: Ru(dmbd)(CO)₃ [tricarbonyl(2,3-dimethylbutadiene)ruthenium] on a layer of pyridine on each surface", "what_changes": "the surface", "about": "These values are gathered from the members' own records, and the series may have further members that aren't given here. A pair of members is compared in the methods that have both. The methods disagree on it if two put it in opposite orders, each by more than any stated margin, and it's otherwise too close to tell if one is within that margin. Signs are counted likewise. A percentage is null where the mean size is within the margin. Agreement between methods doesn't show that they're right.", "quantities": [{"quantity": "the whole precursor's adsorption energy on the full layer, in eV", "methods_and_checks": ["Plane-wave PAW DFT on slabs in the DFT code. Learned potentials proposed the structures, r²SCAN+rVV10 converged them, and any other method is a single point on those. Energies have no zero-point terms. Each member has the fastest of its searched reactions, by transition-state theory at 250 °C and 10 Pa, so the sort can change along the series. A product can fall back until its by-product leaves, or until a further step uses it up, which is assumed to take a second. An H atom that splits off an arriving molecule on a metal is assumed not to return. The layer is one packing in a small periodic cell, on an ideal slab, and a missing molecule repeats in every cell. A real layer has a range of gaps, and boundaries and dirt, and can spread aside to make room. A co-reactant can also change it, as by hydrolysing a silane's remaining ligands. So these numbers don't say whether a real film grows. No barrier in a layer has been checked against a measurement. Forty cases on layers were searched again, from another seed and with twice the effort. In r²SCAN+rVV10, 76 bound states moved by 0.06 eV on average (5% of the binding), and three were lower by 0.2 to 0.9 eV. 126 reactions' tops moved by 0.15 eV (13% of their mean distance from the gas's level): 12 were lower by 0.2 to 1.3 eV, and 14 higher by 0.2 to 1.0. So the fastest rate at 250 °C moved over a hundredfold on 17 of 75 faces. Both searches share their potentials and their rules for sites, and can miss the same path. These are calculated steps on ideal slabs, and no forecast of whether or where a film grows, even where the methods agree. A rule that we built on such steps called 22 of 50 published cases of selective deposition rightly (44%), where always saying “no selectivity” gets 25."], "members": [{"member": "bare Cu(111)", "r²SCAN+rVV10": -0.52, "rev-vdW-DF2": -0.44, "optB88-vdW": -0.65}]}, {"quantity": "the energy of the fastest reaction's top on the full layer, from the reactants, in eV", "methods_and_checks": ["Plane-wave PAW DFT on slabs in the DFT code. Learned potentials proposed the structures, r²SCAN+rVV10 converged them, and any other method is a single point on those. Energies have no zero-point terms. Each member has the fastest of its searched reactions, by transition-state theory at 250 °C and 10 Pa, so the sort can change along the series. A product can fall back until its by-product leaves, or until a further step uses it up, which is assumed to take a second. An H atom that splits off an arriving molecule on a metal is assumed not to return. The layer is one packing in a small periodic cell, on an ideal slab, and a missing molecule repeats in every cell. A real layer has a range of gaps, and boundaries and dirt, and can spread aside to make room. A co-reactant can also change it, as by hydrolysing a silane's remaining ligands. So these numbers don't say whether a real film grows. No barrier in a layer has been checked against a measurement. Forty cases on layers were searched again, from another seed and with twice the effort. In r²SCAN+rVV10, 76 bound states moved by 0.06 eV on average (5% of the binding), and three were lower by 0.2 to 0.9 eV. 126 reactions' tops moved by 0.15 eV (13% of their mean distance from the gas's level): 12 were lower by 0.2 to 1.3 eV, and 14 higher by 0.2 to 1.0. So the fastest rate at 250 °C moved over a hundredfold on 17 of 75 faces. Both searches share their potentials and their rules for sites, and can miss the same path. These are calculated steps on ideal slabs, and no forecast of whether or where a film grows, even where the methods agree. A rule that we built on such steps called 22 of 50 published cases of selective deposition rightly (44%), where always saying “no selectivity” gets 25."], "members": [{"member": "bare Cu(111)", "note": "[C₅H₄N]* + Ru(dmbd)(CO)₃ → [C₅H₄N]Ru(dmbd)(CO)₂* + CO, where the inhibitor's group is in square brackets. Its top is a constrained structure, and no saddle.", "rev-vdW-DF2": 2.43, "optB88-vdW": 1.92}]}, {"quantity": "the whole precursor's adsorption energy on the layer with one molecule missing, in eV", "methods_and_checks": ["Plane-wave PAW DFT on slabs in the DFT code. Learned potentials proposed the structures, r²SCAN+rVV10 converged them, and any other method is a single point on those. Energies have no zero-point terms. Each member has the fastest of its searched reactions, by transition-state theory at 250 °C and 10 Pa, so the sort can change along the series. A product can fall back until its by-product leaves, or until a further step uses it up, which is assumed to take a second. An H atom that splits off an arriving molecule on a metal is assumed not to return. The layer is one packing in a small periodic cell, on an ideal slab, and a missing molecule repeats in every cell. A real layer has a range of gaps, and boundaries and dirt, and can spread aside to make room. A co-reactant can also change it, as by hydrolysing a silane's remaining ligands. So these numbers don't say whether a real film grows. No barrier in a layer has been checked against a measurement. Forty cases on layers were searched again, from another seed and with twice the effort. In r²SCAN+rVV10, 76 bound states moved by 0.06 eV on average (5% of the binding), and three were lower by 0.2 to 0.9 eV. 126 reactions' tops moved by 0.15 eV (13% of their mean distance from the gas's level): 12 were lower by 0.2 to 1.3 eV, and 14 higher by 0.2 to 1.0. So the fastest rate at 250 °C moved over a hundredfold on 17 of 75 faces. Both searches share their potentials and their rules for sites, and can miss the same path. These are calculated steps on ideal slabs, and no forecast of whether or where a film grows, even where the methods agree. A rule that we built on such steps called 22 of 50 published cases of selective deposition rightly (44%), where always saying “no selectivity” gets 25."], "members": [{"member": "bare Cu(111)", "r²SCAN+rVV10": -0.92, "rev-vdW-DF2": -0.77, "optB88-vdW": -1.08}]}, {"quantity": "the energy of the fastest reaction's top on the layer with one molecule missing, from the reactants, in eV", "methods_and_checks": ["Plane-wave PAW DFT on slabs in the DFT code. Learned potentials proposed the structures, r²SCAN+rVV10 converged them, and any other method is a single point on those. Energies have no zero-point terms. Each member has the fastest of its searched reactions, by transition-state theory at 250 °C and 10 Pa, so the sort can change along the series. A product can fall back until its by-product leaves, or until a further step uses it up, which is assumed to take a second. An H atom that splits off an arriving molecule on a metal is assumed not to return. The layer is one packing in a small periodic cell, on an ideal slab, and a missing molecule repeats in every cell. A real layer has a range of gaps, and boundaries and dirt, and can spread aside to make room. A co-reactant can also change it, as by hydrolysing a silane's remaining ligands. So these numbers don't say whether a real film grows. No barrier in a layer has been checked against a measurement. Forty cases on layers were searched again, from another seed and with twice the effort. In r²SCAN+rVV10, 76 bound states moved by 0.06 eV on average (5% of the binding), and three were lower by 0.2 to 0.9 eV. 126 reactions' tops moved by 0.15 eV (13% of their mean distance from the gas's level): 12 were lower by 0.2 to 1.3 eV, and 14 higher by 0.2 to 1.0. So the fastest rate at 250 °C moved over a hundredfold on 17 of 75 faces. Both searches share their potentials and their rules for sites, and can miss the same path. These are calculated steps on ideal slabs, and no forecast of whether or where a film grows, even where the methods agree. A rule that we built on such steps called 22 of 50 published cases of selective deposition rightly (44%), where always saying “no selectivity” gets 25."], "members": [{"member": "bare Cu(111)", "note": "Ru(dmbd)(CO)₃ → Ru(dmbd)(CO)₂* + CO*.", "r²SCAN+rVV10": 1.09, "rev-vdW-DF2": 1.36, "optB88-vdW": 0.95}]}]}